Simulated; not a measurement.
{"material": "P6₃/mmc Os(10-11) on Pmc2₁ AlInN₂(010) [wurtzite (10-10)]", "family": "metals on semiconductors and insulators", "design": {"substrate": "AlInN2", "film": "Os", "fit": 1}, "method": "One abrupt interface between two stoichiometric slabs in vacuum, at 0 K, with the film strained to the substrate. Indices are on the axes of each space group's standard setting. Each crystal was relaxed beforehand in r²SCAN+rVV10 in VASP. The learned potential PET-MAD ranked its faces and endings, and with D3 chose the arrangement, and but for magnetic metals and some other magnets set the film's thinning and inner displacements and each slab's far face, which DFT holds as they are. r²SCAN+rVV10 in our DFT code (PAW, 480 eV, dipole correction) relaxed up to 6 Å on each side of the interface, and the same atoms of each slab alone, for up to three pairs of endings. The values are those of the pair with the highest work of separation less the cost of its two cuts, which is the potential's less what the bare slabs gain in DFT. Band edges are those of the unstrained bulk crystals in HSE06, plus any spin–orbit shift from r²SCAN in VASP, lined up by the atoms' potentials in each slab's middle, and followed to the interface along any field there.", "check_against_measurements": {"summary": "The barriers were compared with published measurements on 249 pairs, whatever face was measured and with a pair's two barriers related by its measured gap, and were 0.45 eV off for electrons and 0.53 for holes (root mean square), with the largest misses on wide gaps. Their differences between two substrates under one metal beat predicting none, though for electrons only narrowly without the gaps of over 5 eV, but those between two metals on one substrate didn't: they were 0.44 eV off against 0.38, though 70% of those measured at 0.2 eV or more had the right sign. The works were compared with those of 62 pairs, mostly from liquid drops on ceramics or glass and then raised by 28% (the median by which the solid metals' calculated surface energies exceed their liquids' measured surface tensions), and were 0.76 J/m² too high on average, most of all on nitrides, SiC and diamond, and their differences were worse than predicting none (1.04 against 0.54 J/m²). The dipole is unchecked. Where two metals' barriers were calculated to differ by 0.65 eV or more, the measured difference was typically a third of that, so a ranking of metals is the calculation's, and may not hold in real contacts. The 25 electron barriers that were calculated at 0.6 eV or less, with 1.5 eV or more for holes, were 0.5 eV too low on average. About a fifth of the library was added after this comparison: most of its magnets, ordered alloys and semimetals, every crystal of over 24 atoms, and those with Pr, Nd or a noble gas. Eleven electron barriers with those metals, seven of them Cr's, were then 0.77 eV off, or 0.43 without Cr on BN, which was 2.2 eV too low. Three more were stopped unfinished.", "properties": {"electron barrier": {"bar": "missed, with an error in a change of substrate of 0.63 eV, against a bar of 0.40 and 1.31 for predicting no change", "least_change_taken_as_resolved": "0.65 eV"}, "hole barrier": {"bar": "missed, with an error in a change of substrate of 0.80 eV, against a bar of 0.40 and 1.71 for predicting no change", "least_change_taken_as_resolved": "0.8 eV"}}, "failed": {"a barrier's change between two metals on one substrate": "an error of 0.44 eV, against a bar of 0.40 and 0.38 for predicting no change", "work of separation": "an error in a change of 1.04 J/m², against a bar of 0.45 and 0.54 for predicting no change"}}, "known_limit": "Against measurements of liquid metals on crystals with a gap, this method's works of separation did worse than predicting no change. They are those of ideal, clean faces, and can be many times the measured ones, above all on diamond, SiC and nitrides.", "warnings": ["Under this face, AlInN₂'s ordered cell has planes with unlike shares of In and Al, where a random alloy's are alike. So its bare levels and the values belong to this ordering and ending, and needn't be the alloy's.", "AlInN₂ is a small ordered cell, which stands for a crystal whose mixed atoms are usually disordered. Its gap and band edges may differ from a random one's by a few tenths of an eV.", "Nothing tests how far the two crystals would react in time, or whether this interface could be grown. Other faces, endings or oxygen contents can give very different values."], "substrate": {"formula": "AlInN2", "space_group": "Pmc2_1", "lattice_lengths_A": [3.288, 5.762, 5.368], "face": "(010)", "cells_in_the_ending": 1, "outer_planes_before_relaxing": "InN, AlN at 1.0 Å, AlN at 2.7 Å", "on_the_relaxed_bare_face": "each element's outermost atom lies at a depth of 0.0 Å for N, 0.1 Å for In and 0.8 Å for Al", "hse06_gap_eV": 2.51, "r2scan_rvv10_gap_without_spin_orbit_coupling_eV": 1.75, "spin_orbit_coupling_included": true, "bare_ionisation_energy_eV": 6.04, "bare_electron_affinity_eV": 3.53}, "film": {"formula": "Os", "space_group": "P6_3/mmc", "lattice_lengths_A": [2.728, 2.728, 4.315], "face": "(10-11)", "cells_in_the_ending": 1, "outer_planes_before_relaxing": "Os, Os at 0.3 Å, Os at 2.1 Å, Os at 2.4 Å", "note": "The lattice lengths are the unstrained crystal's, and the bare levels the strained film's.", "bare_work_function_eV": 5.4}, "fit": "4 cells of Os(10-11) on 3 of AlInN₂(010), with [1-210] along [001], in 53.0 Å² and 144 atoms; the film is strained by +0.3% and −1.6% in the plane and +0.5% along its normal", "values": {"electron_barrier_eV": 0.58, "hole_barrier_eV": 1.94, "work_of_separation_J_per_m2": 2.82, "shortest_distance_across_A": 2.21, "interface_dipole_eV": 1.3}, "standard_errors": {}, "definitions": {"electron_barrier_eV": "The substrate's conduction edge less the Fermi level.", "hole_barrier_eV": "The Fermi level less the substrate's valence edge.", "work_of_separation_J_per_m2": "The energy to part the interface into two relaxed slabs, with the film still strained.", "shortest_distance_across_A": "The shortest distance between an atom of the substrate and one of the film.", "interface_dipole_eV": "How far joining raises the film's levels against the substrate's, from where a common vacuum level puts them."}, "search": ["the learned potential PET-MAD, with D3's dispersion, relaxed 32 placings, and has a work of separation of 2.69 J/m² for this one", "AlInN₂ ends, before relaxing and in one cell of its face, in InN, AlN at 1.0 Å, AlN at 2.7 Å", "Os ends, before relaxing and in one cell of its face, in Os, Os at 0.3 Å, Os at 2.1 Å, Os at 2.4 Å", "AlInN₂'s indices are on its ordered cell's axes, and its (010) is the (10-10) face of its parent wurtzite"], "other_endings": [], "bonding": "shortest distance across 2.21 Å (Os–N, the film's atom first); contacts within 1.17 times their covalent radii and 0.7 Å of both atoms' shortest: Os–N 7.6 per nm² at 2.21–2.31 Å, Os–In 13.2 per nm² at 2.58–3.12 Å, Os–Al 1.9 per nm² at 2.84 Å", "structure": {"cell_A": [[0.0, 5.368, 0.0], [-9.864, 0.0, 0.0], [0.0, 0.0, 48.0]], "symbols": "In N Al N N Al N In In N Al N N Al N In In N Al N N Al N In In N Al N N Al N In In N Al N N Al N In In N Al N N Al N In In N Al N N Al N In In N Al N N Al N In In N Al N N Al N In In N Al N N Al N In In N Al N N Al N In In N Al N N Al N In Os Os Os Os Os Os Os Os Os Os Os Os Os Os Os Os Os Os Os Os Os Os Os Os Os Os Os Os Os Os Os Os Os Os Os Os Os Os Os Os Os Os Os Os Os Os Os Os", "substrate_atoms": 96, "positions_from_the_learned_potential_A": [[-6.58, 5.17, 7.35], [-6.58, 3.13, 7.2], [-4.93, 2.66, 7.98], [-4.93, 0.78, 8.22], [-4.93, 3.48, 9.74], [-4.93, 5.35, 9.96], [-6.58, 0.51, 10.77], [-6.58, 2.69, 10.84], [-6.58, 5.36, 12.87], [-6.58, 3.18, 12.95], [-4.93, 2.67, 13.81], [-4.93, 0.8, 13.96], [-4.93, 3.48, 15.51], [-4.93, 5.36, 15.66], [-6.58, 0.5, 16.52], [-6.58, 2.68, 16.6], [-6.58, 5.36, 18.63], [-6.58, 3.18, 18.71], [-4.93, 2.67, 19.57], [-4.93, 0.8, 19.73], [-4.93, 3.48, 21.27], [-4.93, 5.36, 21.42], [-6.58, 0.5, 22.29], [-6.58, 2.68, 22.37], [-6.59, 0.02, 24.41], [-6.58, 3.19, 24.44], [-4.92, 2.67, 25.27], [-4.91, 0.8, 25.49], [-4.93, 3.51, 26.93], [-4.88, 5.36, 27.2], [-6.48, 0.51, 28.14], [-6.62, 2.75, 28.0], [-3.29, 5.17, 7.35], [-3.29, 3.13, 7.2], [-1.64, 2.66, 7.98], [-1.65, 0.78, 8.22], [-1.65, 3.48, 9.74], [-1.64, 5.35, 9.96], [-3.29, 0.51, 10.77], [-3.29, 2.69, 10.84], [-3.29, 5.36, 12.87], [-3.29, 3.18, 12.95], [-1.64, 2.67, 13.81], [-1.64, 0.8, 13.96], [-1.64, 3.48, 15.51], [-1.64, 5.36, 15.66], [-3.29, 0.5, 16.52], [-3.29, 2.68, 16.6], [-3.29, 5.36, 18.63], [-3.29, 3.18, 18.71], [-1.64, 2.67, 19.57], [-1.64, 0.8, 19.73], [-1.64, 3.48, 21.27], [-1.64, 5.36, 21.42], [-3.29, 0.5, 22.29], [-3.29, 2.68, 22.37], [-3.27, 0.0, 24.38], [-3.29, 3.19, 24.43], [-1.66, 2.68, 25.27], [-1.63, 0.82, 25.53], [-1.7, 3.53, 26.91], [-1.69, 0.01, 27.24], [-3.27, 0.51, 28.17], [-3.32, 2.73, 28.08], [-0.0, 5.17, 7.35], [-0.0, 3.13, 7.2], [-8.22, 2.66, 7.98], [-8.22, 0.78, 8.22], [-8.22, 3.48, 9.74], [-8.22, 5.35, 9.96], [-0.0, 0.51, 10.77], [-0.0, 2.69, 10.84], [0.0, 5.36, 12.87], [0.0, 3.18, 12.95], [-8.22, 2.67, 13.81], [-8.22, 0.8, 13.96], [-8.22, 3.48, 15.51], [-8.22, 5.36, 15.66], [0.0, 0.5, 16.52], [0.0, 2.68, 16.6], [0.0, 5.36, 18.63], [0.0, 3.18, 18.71], [-8.22, 2.67, 19.57], [-8.22, 0.8, 19.73], [-8.22, 3.48, 21.27], [-8.22, 5.36, 21.42], [0.0, 0.5, 22.29], [0.0, 2.68, 22.37], [-9.85, 0.02, 24.41], [-0.0, 3.2, 24.44], [-8.22, 2.7, 25.27], [-8.22, 0.84, 25.59], [-8.21, 3.58, 26.91], [-8.19, 0.05, 27.32], [-0.07, 0.38, 28.32], [-0.0, 2.92, 27.97], [-6.98, 1.78, 40.8], [-4.73, 0.44, 40.53], [-3.15, 1.78, 38.82], [-5.81, 1.78, 38.51], [-4.32, 0.44, 36.73], [-6.96, 0.44, 36.38], [-5.44, 1.78, 34.65], [-3.15, 0.44, 34.33], [-6.59, 0.44, 32.52], [-4.3, 1.76, 32.2], [-2.86, 0.42, 30.34], [-5.49, 0.44, 30.09], [-2.05, 3.12, 40.8], [-9.66, 1.78, 40.53], [-8.08, 3.12, 38.82], [-0.88, 3.12, 38.51], [-9.25, 1.78, 36.73], [-2.03, 1.78, 36.38], [-0.51, 3.12, 34.64], [-8.09, 1.77, 34.31], [-1.66, 1.75, 32.55], [-9.28, 3.11, 32.19], [-7.69, 1.8, 30.55], [-0.47, 1.69, 30.18], [-6.98, 4.46, 40.8], [-4.73, 3.12, 40.53], [-3.15, 4.46, 38.82], [-5.81, 4.46, 38.51], [-4.32, 3.12, 36.73], [-6.96, 3.12, 36.38], [-5.44, 4.47, 34.66], [-3.16, 3.12, 34.3], [-6.58, 3.12, 32.55], [-4.29, 4.5, 32.22], [-2.68, 3.13, 30.6], [-5.35, 3.16, 30.28], [-2.05, 0.44, 40.8], [-9.66, 4.46, 40.53], [-8.08, 0.44, 38.82], [-0.88, 0.44, 38.51], [-9.25, 4.46, 36.73], [-2.03, 4.46, 36.38], [-0.5, 0.44, 34.67], [-8.09, 4.46, 34.31], [-1.65, 4.49, 32.56], [-9.24, 0.43, 32.24], [-7.68, 4.44, 30.54], [-0.45, 4.52, 30.15]], "relaxed_positions_A": [[-6.58, 5.17, 7.35], [-6.58, 3.13, 7.2], [-4.93, 2.66, 7.98], [-4.93, 0.78, 8.22], [-4.93, 3.48, 9.74], [-4.93, 5.35, 9.96], [-6.58, 0.51, 10.77], [-6.58, 2.69, 10.84], [-6.58, 5.36, 12.87], [-6.58, 3.18, 12.95], [-4.93, 2.67, 13.81], [-4.93, 0.8, 13.96], [-4.93, 3.48, 15.51], [-4.93, 5.36, 15.66], [-6.58, 0.5, 16.52], [-6.58, 2.68, 16.6], [-6.58, 5.36, 18.63], [-6.58, 3.18, 18.71], [-4.93, 2.67, 19.57], [-4.93, 0.8, 19.73], [-4.93, 3.48, 21.27], [-4.93, 5.36, 21.42], [-6.58, 0.5, 22.29], [-6.58, 2.68, 22.37], [-6.63, 0.01, 24.42], [-6.62, 3.2, 24.43], [-4.98, 2.68, 25.27], [-4.95, 0.81, 25.5], [-5.0, 3.52, 26.9], [-4.96, 5.36, 27.19], [-6.54, 0.53, 28.13], [-6.66, 2.79, 28.05], [-3.29, 5.17, 7.35], [-3.29, 3.13, 7.2], [-1.64, 2.66, 7.98], [-1.65, 0.78, 8.22], [-1.65, 3.48, 9.74], [-1.64, 5.35, 9.96], [-3.29, 0.51, 10.77], [-3.29, 2.69, 10.84], [-3.29, 5.36, 12.87], [-3.29, 3.18, 12.95], [-1.64, 2.67, 13.81], [-1.64, 0.8, 13.96], [-1.64, 3.48, 15.51], [-1.64, 5.36, 15.66], [-3.29, 0.5, 16.52], [-3.29, 2.68, 16.6], [-3.29, 5.36, 18.63], [-3.29, 3.18, 18.71], [-1.64, 2.67, 19.57], [-1.64, 0.8, 19.73], [-1.64, 3.48, 21.27], [-1.64, 5.36, 21.42], [-3.29, 0.5, 22.29], [-3.29, 2.68, 22.37], [-3.31, 0.0, 24.4], [-3.34, 3.2, 24.42], [-1.72, 2.7, 25.29], [-1.7, 0.84, 25.58], [-1.79, 3.56, 26.91], [-1.77, 0.02, 27.32], [-3.41, 0.51, 28.29], [-3.4, 2.76, 28.11], [-0.0, 5.17, 7.35], [-0.0, 3.13, 7.2], [-8.22, 2.66, 7.98], [-8.22, 0.78, 8.22], [-8.22, 3.48, 9.74], [-8.22, 5.35, 9.96], [-0.0, 0.51, 10.77], [-0.0, 2.69, 10.84], [0.0, 5.36, 12.87], [0.0, 3.18, 12.95], [-8.22, 2.67, 13.81], [-8.22, 0.8, 13.96], [-8.22, 3.48, 15.51], [-8.22, 5.36, 15.66], [0.0, 0.5, 16.52], [0.0, 2.68, 16.6], [0.0, 5.36, 18.63], [0.0, 3.18, 18.71], [-8.22, 2.67, 19.57], [-8.22, 0.8, 19.73], [-8.22, 3.48, 21.27], [-8.22, 5.36, 21.42], [0.0, 0.5, 22.29], [0.0, 2.68, 22.37], [-9.91, 0.02, 24.45], [-0.06, 3.2, 24.45], [-8.26, 2.71, 25.28], [-8.27, 0.85, 25.58], [-8.26, 3.59, 26.91], [-8.24, 0.05, 27.33], [-0.11, 0.4, 28.31], [-0.08, 2.91, 27.95], [-6.78, 1.78, 40.8], [-4.54, 0.43, 40.52], [-2.96, 1.78, 38.81], [-5.62, 1.78, 38.51], [-4.12, 0.43, 36.73], [-6.77, 0.43, 36.38], [-5.26, 1.77, 34.65], [-2.98, 0.44, 34.32], [-6.4, 0.43, 32.54], [-4.12, 1.76, 32.2], [-2.68, 0.43, 30.45], [-5.31, 0.45, 29.97], [-1.85, 3.12, 40.8], [-9.47, 1.78, 40.52], [-7.89, 3.12, 38.81], [-0.68, 3.12, 38.51], [-9.05, 1.78, 36.73], [-1.83, 1.78, 36.38], [-0.31, 3.12, 34.64], [-7.91, 1.77, 34.3], [-1.49, 1.76, 32.55], [-9.1, 3.11, 32.18], [-7.5, 1.78, 30.57], [-0.31, 1.69, 30.21], [-6.78, 4.46, 40.8], [-4.54, 3.12, 40.52], [-2.96, 4.46, 38.81], [-5.62, 4.46, 38.51], [-4.12, 3.12, 36.73], [-6.77, 3.12, 36.38], [-5.25, 4.46, 34.65], [-2.98, 3.12, 34.29], [-6.4, 3.12, 32.56], [-4.11, 4.48, 32.21], [-2.55, 3.12, 30.59], [-5.24, 3.14, 30.29], [-1.85, 0.43, 40.8], [-9.47, 4.46, 40.52], [-7.89, 0.43, 38.81], [-0.68, 0.43, 38.51], [-9.05, 4.46, 36.73], [-1.83, 4.46, 36.38], [-0.32, 0.43, 34.65], [-7.9, 4.46, 34.31], [-1.49, 4.47, 32.55], [-9.07, 0.42, 32.21], [-7.49, 4.46, 30.54], [-0.29, 4.51, 30.17]], "largest_force_eV_per_A": 0.059}, "run_times": ["structure search with the learned potential PET-MAD and D3 (144 atoms): 409 s on 16 vCPUs (AMD EPYC).", "r²SCAN+rVV10 potentials and edges of a bulk crystal in our DFT code (8 atoms): 5 s on 16 vCPUs (AMD EPYC).", "HSE06 band edges of a bulk crystal in our DFT code (8 atoms): 9 s on 16 vCPUs (AMD EPYC).", "r²SCAN+rVV10 relaxation of a slab in our DFT code, 3 runs (48 to 144 atoms): 53 to 973 s each on 16 vCPUs (AMD EPYC, Intel Xeon).", "r²SCAN+rVV10 single point of a slab in our DFT code, 3 runs (48 to 144 atoms): 63 to 544 s each on 16 vCPUs (AMD EPYC, Intel Xeon)."]}